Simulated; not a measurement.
{"series": "added HCl, on β-Si₃N₄(10-10) with 4.5 NH₂ and 4.5 NH per nm²", "what_changes": "the coverage", "about": "These values are gathered from the members' own records, and the series may have further members that aren't given here. A pair of members is compared in the methods that have both. The methods disagree on it if two put it in opposite orders, each by more than any stated margin, and it's otherwise too close to tell if one is within that margin. Signs are counted likewise. A percentage is null where the mean size is within the margin. Agreement between methods doesn't show that they're right.", "quantities": [{"quantity": "the mean energy of HCl(g) → HCl(surface, split or whole), in eV", "methods_and_checks": ["r²SCAN+rVV10, on the lowest structures that a search on learned potentials and DFT's relaxations found. A mean or a change counts from the starting surface. RPBE, rev-vdW-DF2 and HSE06 are single points on the r²SCAN+rVV10 structures and lattice, and of those only rev-vdW-DF2 has dispersion. The cell keeps the untreated lattice, so a modified layer can be strained. Energies have no zero-point, thermal or spin–orbit terms, and none is a barrier. These values haven't been checked against measurements."], "members": [{"member": "0.8 per nm², or 1/6 for each (1×1) cell of the unreconstructed face", "note": "The added atoms lie on the surface, and break none of its back bonds. Still whole: 0 of the 1 HCl. Formed, and still on the surface: 1 NH₃ (1 bonded to an atom of the surface).", "r²SCAN+rVV10": -1.52, "RPBE": -1.0, "rev-vdW-DF2": -1.47, "HSE06": -1.28}, {"member": "1.5 per nm², or 1/3 for each (1×1) cell of the unreconstructed face", "note": "The added atoms lie on the surface, and break none of its back bonds. Still whole: 0 of the 2 HCl. Formed, and still on the surface: 2 NH₃ (2 bonded to an atom of the surface).", "r²SCAN+rVV10": -1.42, "RPBE": -0.91, "rev-vdW-DF2": -1.36, "HSE06": -1.18}, {"member": "3.0 per nm², or 2/3 for each (1×1) cell of the unreconstructed face", "note": "The added atoms lie on the surface, and break none of its back bonds. Still whole: 0 of the 4 HCl. Formed, and still on the surface: 2 NH₃ (2 bonded to an atom of the surface) and 1 NH₄⁺.", "r²SCAN+rVV10": -1.32, "RPBE": -0.82, "rev-vdW-DF2": -1.26, "HSE06": -1.08}, {"member": "4.5 per nm², or 1 for each (1×1) cell of the unreconstructed face", "note": "The added atoms lie on the surface, and break none of its back bonds. Still whole: 0 of the 6 HCl. Formed, and still on the surface: 2 NH₃ (2 bonded to an atom of the surface) and 2 NH₄⁺.", "r²SCAN+rVV10": -1.24, "RPBE": -0.81, "rev-vdW-DF2": -1.18, "HSE06": -1.04}, {"member": "6.0 per nm², or 4/3 for each (1×1) cell of the unreconstructed face", "note": "The added atoms lie on the surface, and break none of its back bonds. Still whole: 0 of the 8 HCl. Formed, and still on the surface: 2 NH₃ (2 bonded to an atom of the surface) and 3 NH₄⁺.", "r²SCAN+rVV10": -1.17, "RPBE": -0.74, "rev-vdW-DF2": -1.11, "HSE06": -0.96}], "agreement": {"margin": 0.03, "all methods": {"on_each_member's_sign": {"agree": 5, "disagree": 0}, "on_each_pair's_order": {"agree": 9, "disagree": 0, "too_close_to_tell": 1}}, "RPBE against r²SCAN+rVV10": {"on_each_member's_sign": {"agree": 5, "disagree": 0}, "on_each_pair's_order": {"agree": 9, "disagree": 0, "too_close_to_tell": 1}, "mean_difference": 0.478, "mean_absolute_difference_as_percent_of_the_mean_size": 35.8, "mean_absolute_difference_in_changes_between_members_as_percent_of_their_mean_size": 29.5}, "rev-vdW-DF2 against r²SCAN+rVV10": {"on_each_member's_sign": {"agree": 5, "disagree": 0}, "on_each_pair's_order": {"agree": 10, "disagree": 0}, "mean_difference": 0.058, "mean_absolute_difference_as_percent_of_the_mean_size": 4.3, "mean_absolute_difference_in_changes_between_members_as_percent_of_their_mean_size": 2.3}, "HSE06 against r²SCAN+rVV10": {"on_each_member's_sign": {"agree": 5, "disagree": 0}, "on_each_pair's_order": {"agree": 10, "disagree": 0}, "mean_difference": 0.226, "mean_absolute_difference_as_percent_of_the_mean_size": 16.9, "mean_absolute_difference_in_changes_between_members_as_percent_of_their_mean_size": 12.5}}}, {"quantity": "the rise of the vacuum level over the slab's inside, in eV", "methods_and_checks": ["r²SCAN+rVV10, on the lowest structures that a search on learned potentials and DFT's relaxations found. A mean or a change counts from the starting surface. RPBE, rev-vdW-DF2 and HSE06 are single points on the r²SCAN+rVV10 structures and lattice, and of those only rev-vdW-DF2 has dispersion. The cell keeps the untreated lattice, so a modified layer can be strained. Energies have no zero-point, thermal or spin–orbit terms, and none is a barrier. These values haven't been checked against measurements."], "members": [{"member": "0.8 per nm², or 1/6 for each (1×1) cell of the unreconstructed face", "r²SCAN+rVV10": 0.41, "RPBE": 0.42, "rev-vdW-DF2": 0.4, "HSE06": 0.42}, {"member": "1.5 per nm², or 1/3 for each (1×1) cell of the unreconstructed face", "r²SCAN+rVV10": 0.89, "RPBE": 0.9, "rev-vdW-DF2": 0.86, "HSE06": 0.91}, {"member": "3.0 per nm², or 2/3 for each (1×1) cell of the unreconstructed face", "r²SCAN+rVV10": 1.05, "RPBE": 1.06, "rev-vdW-DF2": 1.01, "HSE06": 1.09}, {"member": "4.5 per nm², or 1 for each (1×1) cell of the unreconstructed face", "r²SCAN+rVV10": 1.34, "RPBE": 1.35, "rev-vdW-DF2": 1.29, "HSE06": 1.38}, {"member": "6.0 per nm², or 4/3 for each (1×1) cell of the unreconstructed face", "r²SCAN+rVV10": 0.66, "RPBE": 0.69, "rev-vdW-DF2": 0.63, "HSE06": 0.7}], "agreement": {"margin": 0.03, "all methods": {"on_each_member's_sign": {"agree": 5, "disagree": 0}, "on_each_pair's_order": {"agree": 10, "disagree": 0}}, "RPBE against r²SCAN+rVV10": {"on_each_member's_sign": {"agree": 5, "disagree": 0}, "on_each_pair's_order": {"agree": 10, "disagree": 0}, "mean_difference": 0.014, "mean_absolute_difference_as_percent_of_the_mean_size": 1.6, "mean_absolute_difference_in_changes_between_members_as_percent_of_their_mean_size": 1.8}, "rev-vdW-DF2 against r²SCAN+rVV10": {"on_each_member's_sign": {"agree": 5, "disagree": 0}, "on_each_pair's_order": {"agree": 10, "disagree": 0}, "mean_difference": -0.032, "mean_absolute_difference_as_percent_of_the_mean_size": 3.7, "mean_absolute_difference_in_changes_between_members_as_percent_of_their_mean_size": 4.0}, "HSE06 against r²SCAN+rVV10": {"on_each_member's_sign": {"agree": 5, "disagree": 0}, "on_each_pair's_order": {"agree": 10, "disagree": 0}, "mean_difference": 0.03, "mean_absolute_difference_as_percent_of_the_mean_size": 3.4, "mean_absolute_difference_in_changes_between_members_as_percent_of_their_mean_size": 3.6}}}, {"quantity": "the energy to take off NH₃(g), in eV", "methods_and_checks": ["r²SCAN+rVV10. Each value is one local removal from the lowest structure that a search found, with ligands from within 5 Å. What stays behind was only relaxed, so a value is an upper bound, and can jump by several eV between members with the atom that was within reach and how well its hole heals. All the methods share those structures, so their agreement doesn't make such a jump a trend in etching. None has been checked against a measurement. RPBE, rev-vdW-DF2 and HSE06 are single points on the r²SCAN+rVV10 structures and lattice, and of those only rev-vdW-DF2 has dispersion. The cell keeps the untreated lattice, so a modified layer can be strained. Energies have no zero-point, thermal or spin–orbit terms, and none is a barrier."], "members": [{"member": "0.8 per nm², or 1/6 for each (1×1) cell of the unreconstructed face", "note": "Bonds cut: 1 Si–N. It had 3 of its 3 ligands already. With the rest in its lowest known form it would be 1.15 eV in r²SCAN+rVV10.", "r²SCAN+rVV10": 1.42, "RPBE": 0.93, "rev-vdW-DF2": 1.39, "HSE06": 1.17}, {"member": "1.5 per nm², or 1/3 for each (1×1) cell of the unreconstructed face", "note": "Bonds cut: 1 Si–N. It had 3 of its 3 ligands already.", "r²SCAN+rVV10": 0.89, "RPBE": 0.41, "rev-vdW-DF2": 0.86, "HSE06": 0.68}, {"member": "3.0 per nm², or 2/3 for each (1×1) cell of the unreconstructed face", "note": "Bonds cut: 1 Si–N. It had 3 of its 3 ligands already.", "r²SCAN+rVV10": 1.22, "RPBE": 0.69, "rev-vdW-DF2": 1.16, "HSE06": 1.0}, {"member": "4.5 per nm², or 1 for each (1×1) cell of the unreconstructed face", "note": "Bonds cut: 1 N–H. It had 3 of its 3 ligands already.", "r²SCAN+rVV10": 1.52, "RPBE": 1.11, "rev-vdW-DF2": 1.43, "HSE06": 1.4}, {"member": "6.0 per nm², or 4/3 for each (1×1) cell of the unreconstructed face", "note": "Bonds cut: 1 N–H. It had 3 of its 3 ligands already.", "r²SCAN+rVV10": 1.43, "RPBE": 0.87, "rev-vdW-DF2": 1.34, "HSE06": 1.22}], "agreement": {"margin": 0.03, "all methods": {"on_each_member's_sign": {"agree": 5, "disagree": 0}, "on_each_pair's_order": {"agree": 9, "disagree": 1}}, "RPBE against r²SCAN+rVV10": {"on_each_member's_sign": {"agree": 5, "disagree": 0}, "on_each_pair's_order": {"agree": 9, "disagree": 0, "too_close_to_tell": 1}, "mean_difference": -0.494, "mean_absolute_difference_as_percent_of_the_mean_size": 38.1, "mean_absolute_difference_in_changes_between_members_as_percent_of_their_mean_size": 23.8}, "rev-vdW-DF2 against r²SCAN+rVV10": {"on_each_member's_sign": {"agree": 5, "disagree": 0}, "on_each_pair's_order": {"agree": 9, "disagree": 0, "too_close_to_tell": 1}, "mean_difference": -0.06, "mean_absolute_difference_as_percent_of_the_mean_size": 4.6, "mean_absolute_difference_in_changes_between_members_as_percent_of_their_mean_size": 12.2}, "HSE06 against r²SCAN+rVV10": {"on_each_member's_sign": {"agree": 5, "disagree": 0}, "on_each_pair's_order": {"agree": 9, "disagree": 0, "too_close_to_tell": 1}, "mean_difference": -0.202, "mean_absolute_difference_as_percent_of_the_mean_size": 15.6, "mean_absolute_difference_in_changes_between_members_as_percent_of_their_mean_size": 18.4}}}]}